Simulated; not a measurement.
{"formula": "RbBa2Cl5", "space_group": "Immm", "property": "effective masses", "method": {"name": "r²SCAN+rVV10 without spin–orbit coupling or phonons, as the bare bands' conductivity masses, averaged over each edge's carriers at 300 K", "program": "The DFT code and BoltzTraP2 26.3.1", "known_error": "We have no test on bands as narrow as its holes', whose masses depend strongly on the functional, and whose real carriers often hop as small polarons, while in our tests the electrons' masses of 12 semiconductors were 8% off HSE06's."}, "notes": ["A carrier's mass is the harmonic mean over directions.", "The distance to the next band is the least at one k-point, among the states within 0.1 eV of the edge.", "A density-of-states mass gives the effective density of states at 300 K, and can lie under the conductivity mass where a band isn't parabolic.", "Values are capped at 50 mₑ. A heavier mass is only rough, and the interpolation's noise can make it far too light.", "The remaining notes are on the crystal's structure and ground state.", "The gap of a halide in r²SCAN+rVV10 is typically 25 to 35% too narrow, by our tests."], "structure": {"cell": {"a": 4.544, "b": 7.583, "c": 15.747}, "sites": [["Rb", "2a", 0, 0, 0], ["Ba", "4j", 0.5, 0, 0.3143], ["Cl", "2d", 0.5, 0, 0.5], ["Cl", "8l", 0, 0.2691, 0.3497]], "relaxed_in": "r²SCAN+rVV10", "starting_structure": "a guess, made by putting other elements into a known structure and scaling its cell"}, "values": {"electron_mass_mₑ": 0.79, "electron_masses_by_direction_mₑ": {"along b": 0.67, "along a": 0.75, "along c": 1.0}, "electron_density_of_states_mass_mₑ": 0.94, "effective_density_of_conduction_states_at_300_K_per_cm3": 2.3e+19, "conduction_bottom_at": "Γ", "distance_to_the_next_conduction_band_eV": 0.08, "hole_mass_mₑ": 20, "hole_masses_by_direction_mₑ": {"along a": 9.3, "along c": 31, "along b": "over 50"}, "hole_density_of_states_mass_mₑ": 13, "effective_density_of_valence_states_at_300_K_per_cm3": 1.2e+21, "valence_top_at": "Γ", "distance_to_the_next_valence_band_eV": 0.16}, "ground_state": {"method": "r²SCAN+rVV10", "program": "dft", "energy_above_hull_meV_per_atom": 93, "magnetic_order": "none"}, "notes_on_the_results": {"notes": ["Holes, whose edge lies at Γ: 9.27 mₑ along a, 31.0 along c and 75 along b, with a harmonic mean of 19.5. Their density-of-states mass, with all bands and valleys, is 13.5 mₑ. At the edge's own wavevector, the next band lies 0.24 eV lower. Among the states within 0.1 eV of the edge, that vertical distance falls to about 0.16 eV."]}, "run_times": {"this_property": ["r²SCAN+rVV10 single point with band energies (8 atoms, 45 k-points, bands at 42 k-points): 13 s on 4 vCPUs (Intel Xeon).", "r²SCAN+rVV10 single point with band energies, 5 runs (8 atoms, 45 k-points): from 8 s (bands at 112 k-points) to 17 s (bands at 320 k-points) on 16 vCPUs (Intel Xeon), summing to 61 s.", "BoltzTraP2, band interpolation and Boltzmann transport (8 atoms, 5 bands, 457 irreducible k-points): 11 s on 4 vCPUs (AMD EPYC).", "Together these used 18 vCPU-minutes."]}}